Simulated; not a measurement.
{"property": "nucleation of a metal on a surface: a small cluster, flat against heaped", "metal": "Mn", "atoms": 2, "substrate": "bare WC(0001), ending in W", "series": ["Mn clusters on bare WC(0001), ending in W, by the number of atoms", "Clusters of 2 atoms on bare WC(0001), ending in W, by the metal", "Clusters of 2 Mn atoms, by the substrate"], "slab": "The slab was cut from the bulk crystal, with 7 atomic layers, and W outermost on both sides. The lowest 3 are held at the bulk's places. Its cell has 84 atoms.", "method": "Plane-wave PAW DFT, with a dipole correction, a 3×3 k-mesh and 0.15 eV of Gaussian smearing, from which the energies are extrapolated to none. r²SCAN+rVV10 (cutoff 510 eV) chose the structures. RPBE (420 eV) and PBEsol (420 eV) relaxed those again wherever they give a value, with no wider search. All are on r²SCAN+rVV10's lattice. In the DFT code each final energy had a search for lower electronic states with collinear spins, which doesn't try every magnetic order. There is no spin–orbit, zero-point or thermal term, and no vibrations were calculated. The free atom is in each method's lowest state, which needn't be the real atom's.", "search": "The learned potentials PET-MAD-S v1.6.0 and PET-OMat-S v1.0.0 (with D3) and a third one relaxed 350 random, grown and altered starts, and any that split or came within 4.3 Å of its periodic image was dropped. r²SCAN+rVV10 at 450 eV on a 2×2 k-mesh shifted off Γ began to relax 10 of their low structures, and went on with 6, of which 4 had the full settings. A potential also chose some of the relaxations' steps, but every structure here ends on DFT's own forces (at most 0.06 eV/Å, or 0.08 in the other relaxed methods).", "definitions": "A cluster is heaped if an atom sits on top of others, or stands over 1.2 Å above one and clearly further from the slab, so an upright one counts. Any other is called flat, and can be tilted, puckered or even three-dimensional. Either may be a saddle. One under which a bond of the slab has parted counts apart, as reacted. Reactions, alloying and defects weren't searched for. But for their difference, the energies are of the lower of flat and heaped, and a positive binding is a gain.", "known_errors": "This method missed our own marks against measurements. In r²SCAN+rVV10, dimers' binding on metals had a median error of 47% (0.09 eV; always guessing the measured median gives 34%), too strong in 6 of 14, with the right sign in 10 of 11 changes over 0.1 eV. Lone atoms' binding, nearly all on metals, had a median error of 26% (0.53 eV; always guessing the measured median gives 15%), too strong in 21 of 26, with the right sign in 48 of 62 changes over 0.1 eV. Whether the flat cluster of six is the lower gave the observed wetting in 50 of 59 pairs, and wrongly said 'wets' in 9 and 'does not wet' in 0, while guessing that metals alone are wetted gets 50. No nitride, silica or passivated face was among these. A search of twice the effort from another seed, on 25 random pairs of this sort, ended over 0.1 eV lower for 8 of 129 structures and as much higher for 1 (by at most 1.2 eV, or 11% of that one's binding against free atoms). It found 6 forms that the first hadn't, and missed 3. With a denser mesh (and a metal one layer thicker) or a wider sheet, the binding per atom of 12 clusters of four against free atoms moved by at most 0.09 eV (2%). Heaped less flat moved by at most 0.11 eV (10% of its mean size), but for one case whose new search missed the lowest heap, by 2.0 eV.", "energies_eV": {"binding per atom, against lone adatoms": {"r²SCAN+rVV10": 0.08, "RPBE": 0.09, "PBEsol": 0.11}, "binding of the last atom, against a lone adatom": {"r²SCAN+rVV10": 0.16, "RPBE": 0.18, "PBEsol": 0.21}, "binding per atom, against free atoms": {"r²SCAN+rVV10": 3.14, "RPBE": 2.65, "PBEsol": 3.6}}, "agreement_on_the_sign": {"binding per atom, against lone adatoms": "all 3 methods agree"}, "forms_not_found": {"heaped": "Of the heaped structures that r²SCAN+rVV10 followed, 1 fell apart and 1 became flat."}, "structures_in_r²SCAN+rVV10": {"surface_cell_ang": [[10.07, 0.0], [-5.04, 8.72]], "flat": {"shape": "a line", "raised_atoms": 0, "distances_between_neighbours_ang": [2.89], "each_atom's_nearest_in_the_slab_ang": ["W 2.59, W 2.77, W 2.97", "W 2.57, W 2.70"], "heights_over_the_clean_slab's_highest_atom_but_H_ang": [2.2, 2.15], "largest_move_of_a_slab_atom_but_H_ang": 0.06, "bader_charge_e": 0.47, "atoms'_Hirshfeld_moments_muB": [4.7, 4.5], "moment_of_the_cell_muB": 9.2, "work_function_eV": 3.96, "binding_within_the_cluster_lifted_off_and_frozen_eV": 0.44, "binding_of_that_frozen_cluster_to_the_slab_eV": 5.84, "distance_to_its_periodic_image_ang": 7.2, "atoms_from_its_middle_ang": ["Mn 0.70 1.26 0.02", "Mn -0.70 -1.26 -0.02"], "nearest_slab_atoms_ang": ["W -0.22 0.14 -2.12", "W -0.20 -2.83 -2.16", "W 2.36 1.59 -2.18", "W -2.74 -1.34 -2.17", "W -0.20 3.05 -2.17"]}}, "lone_adatom": {"binding_against_the_free_atom_eV": {"r²SCAN+rVV10": 3.06, "RPBE": 2.56, "PBEsol": 3.49}, "in_r²SCAN+rVV10": {"each_atom's_nearest_in_the_slab_ang": ["W 2.58, W 2.59"], "heights_over_the_clean_slab's_highest_atom_but_H_ang": [2.08], "largest_move_of_a_slab_atom_but_H_ang": 0.06, "bader_charge_e": 0.28, "atoms'_Hirshfeld_moments_muB": [4.2], "moment_of_the_cell_muB": 3.9, "work_function_eV": 4.15}}, "free_atom's_unpaired_electrons": {"r²SCAN+rVV10": 5.0, "RPBE": 5.0, "PBEsol": 5.0}, "clean_slab_in_r²SCAN+rVV10": {"work_function_eV": 5.18}, "run_times": ["relaxations with a learned potential, and not DFT, 5 runs (85 to 86 atoms): 1 to 10 s each on one shared H100.", "search for a cluster's structures on the learned potential PET-MAD-S v1.6.0, 2 runs (85 to 86 atoms): 127 to 296 s each on 8 vCPUs (Intel Xeon).", "search for a cluster's structures on the learned potential PET-OMat-S v1.0.0, 2 runs (85 to 86 atoms): 72 to 288 s each on 8 vCPUs (AMD EPYC, Intel Xeon).", "r²SCAN+rVV10 points of a first look at a cluster, in the DFT code, 6 runs (85 to 86 atoms): 12 to 24 s each on one H100.", "r²SCAN+rVV10 points of a first look at a cluster (first steps chosen on PET-MAD-S v1.6.0, corrected to them), in the DFT code, 3 runs (85 to 86 atoms): 19 to 23 s each on one H100.", "r²SCAN+rVV10 points of a first look at a cluster (first steps chosen on PET-OMat-S v1.0.0, corrected to them), in the DFT code, 7 runs (85 to 86 atoms): 18 to 32 s each on one H100.", "r²SCAN+rVV10 points that relax a cluster, in the DFT code (86 atoms): 19 s on one H100.", "r²SCAN+rVV10 points that relax a cluster (first steps chosen on PET-OMat-S v1.0.0, corrected to them), in the DFT code, 2 runs (86 atoms): 53 to 56 s each on one H100.", "r²SCAN+rVV10 points that relax a cluster, with the search for lower states, in the DFT code, 3 runs (86 atoms): 36 to 106 s each on one H100.", "r²SCAN+rVV10 points that relax a cluster, with the search for lower states (first steps chosen on PET-OMat-S v1.0.0, corrected to them), in the DFT code, 2 runs (86 atoms): 118 to 131 s each on one H100.", "RPBE points that relax a cluster, with the search for lower states (first steps chosen on PET-OMat-S v1.0.0, corrected to them), in the DFT code (86 atoms): 73 s on one H100.", "PBEsol points that relax a cluster, with the search for lower states (first steps chosen on PET-OMat-S v1.0.0, corrected to them), in the DFT code (86 atoms): 88 s on one H100.", "r²SCAN+rVV10 single points of a cluster lifted off its slab, with the search for lower states, in the DFT code (2 atoms): 14 s on one H100.", "r²SCAN+rVV10 relaxation of a clean slab (84 atoms): 321 s on 16 vCPUs (AMD EPYC).", "test of whether clusters break a slab's bonds, on the learned potential PET-MAD-S v1.6.0 (88 atoms): 166 s on 4 vCPUs (AMD EPYC).", "test of whether clusters break a slab's bonds, on the learned potential PET-OMat-S v1.0.0 (88 atoms): 130 s on 4 vCPUs (AMD EPYC).", "drawing of a cluster's random starts, 14 runs (85 to 90 atoms): 2 to 4 s each on 4 vCPUs (AMD EPYC, Intel Xeon).", "r²SCAN+rVV10 points that relax a cluster (first steps chosen on PET-MAD-S v1.6.0, corrected to them), in the DFT code, 2 runs (85 atoms): 37 to 42 s each on one H100.", "r²SCAN+rVV10 points that relax a cluster, with the search for lower states (first steps chosen on PET-MAD-S v1.6.0, corrected to them), in the DFT code, 2 runs (85 atoms): 40 to 76 s each on one H100.", "RPBE relaxation of a clean slab, 2 runs (84 atoms): 19 to 276 s each on 16 vCPUs (AMD EPYC).", "RPBE points that relax a cluster, with the search for lower states (first steps chosen on PET-MAD-S v1.6.0, corrected to them), in the DFT code (85 atoms): 32 s on one H100.", "PBEsol relaxation of a clean slab, 2 runs (84 atoms): 14 to 209 s each on 16 vCPUs (AMD EPYC).", "PBEsol points that relax a cluster, with the search for lower states (first steps chosen on PET-MAD-S v1.6.0, corrected to them), in the DFT code (85 atoms): 42 s on one H100.", "r²SCAN+rVV10 single point of a clean slab, with the search for lower states, in the DFT code (84 atoms): 404 s on 16 vCPUs (AMD EPYC).", "r²SCAN+rVV10 states of a free atom in the DFT code (1 atoms): 39 s on 8 vCPUs (AMD EPYC).", "RPBE single point of a clean slab, with the search for lower states, in the DFT code (84 atoms): 190 s on 16 vCPUs (AMD EPYC).", "RPBE states of a free atom in the DFT code (1 atoms): 13 s on 8 vCPUs (AMD EPYC).", "PBEsol single point of a clean slab, with the search for lower states, in the DFT code (84 atoms): 194 s on 16 vCPUs (AMD EPYC).", "PBEsol states of a free atom in the DFT code (1 atoms): 10 s on 8 vCPUs (AMD EPYC)."]}